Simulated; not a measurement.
{"property": "how strain changes a point defect's energies", "host": "wurtzite GaN", "formula": "GaN", "defect": "P on a site of N paired with P on a site of N", "symbol": "P_N–P_N", "method": "Plane-wave PAW DFT, in a supercell of 156 sites with one k-point away from Γ, Gaussian smearing of 0.01 eV and no symmetry, at 0 K and without vibrations, dispersion or spin–orbit coupling. Each charge starts from its own lowest site, structure and spin, which a search of many sites, rebonded shapes and random moves had found in r²SCAN and HSE06, without strain and with an older build. HSE06 relaxed the atoms to 0.005 eV/Å without strain, and to 0.01 at each strain of the series. DD-r²SCAN and r²SCAN each moved the atoms again, without strain. Each method has its own lattice and elastic constants, and its cutoff's middle is 510 eV in HSE06, 570 eV in DD-r²SCAN and 570 eV in r²SCAN. DD-r²SCAN is a dielectric-dependent global hybrid on r²SCAN, whose 18.4% of exact exchange is the inverse of r²SCAN's optical permittivity. G₀W₀ gives only the slope of the host's gap, on r²SCAN's orbitals and lattice and among 6×6×2 k-points, and warned that its gap or screening isn't converged. Each relaxed cell was searched for lower electronic states. A strained one starts from the unstrained structure and magnetic order, so another form may come lower under strain. Dipoles come from the stress less the perfect supercell's, averaged over the defect's own symmetry. Charged formation energies have Kumagai and Oba's correction, with r²SCAN's static permittivity and its slope in the strain. Their dipoles take the band edge's own slope, in place of the program's estimated offset.", "known_error": "Against measurements, and as a share of their mean size, HSE06 missed the volumes of 12 dopants in Si, Ge, GaAs and diamond by 20% on average, the pressure shifts of 16 levels in Si, Ge, GaAs and InP by 19%, and the traceless dipoles of 6 defects in Si and diamond by 26%, with every clear sign right. Most of those levels' shifts are largely the band's own. No other host was checked, and so no oxide or nitride.", "definitions": "Strain and stress are positive in tension. The conventional cell's a lies along x and its b in the plane of x and y, and tensors are listed as xx, yy, zz, yz, xz and xy. The elastic dipole is minus the formation energy's slope in the strain, with the atoms' chemical potentials fixed. The relaxation volume is that energy's slope in the pressure, where 1 Å³ is 6.24 meV/GPa. It's the crystal's change of volume at a fixed number of sites. An atom's listed neighbours are only its nearest, and may leave out bonds that are over about a tenth longer. A charged defect's values depend on where its electrons go, and have the Fermi level tied to the valence band's top unless they name the conduction band. Where a strain splits either edge, dipoles and slopes take its mean, while the series takes the highest valence state and the lowest conduction one. Under biaxial strain the crystal is a film on the named plane with a free face, and under uniaxial stress a bar along the named direction with free sides, both by linear elasticity. Slopes are for the printed orientation under each equivalent plane or direction. The series takes at each sign the one that lowers the energy most, as if the defect could turn. Each charge is oriented and turned by itself, so the difference of two charges' printed slopes needn't be a level's. The values hold only for the printed form and its copies under the host's symmetry. Any form on an unlike site or along an unlike bond (basal instead of along c, or the reverse) wasn't strained, though it can lie close in energy and have slopes of the other sign.", "notes": [], "host_crystal": {"space_group": "P6_3mc", "a_b_c_Å": {"HSE06": [3.185, 3.185, 5.178], "DD-r²SCAN": [3.171, 3.171, 5.157], "r²SCAN": [3.184, 3.184, 5.184]}, "volume_per_atom_Å3": {"HSE06": 11.37, "DD-r²SCAN": 11.23, "r²SCAN": 11.38}, "bulk_modulus_GPa": {"HSE06": 199, "DD-r²SCAN": 209, "r²SCAN": 196}, "elastic_constants_in_HSE06_GPa": {"C11": 368, "C12": 134, "C13": 96, "C33": 402, "C44": 101, "C66": 117}, "band_gap_eV": {"HSE06": 3.22, "DD-r²SCAN": 3.81, "r²SCAN": 2.37}, "gap_under_pressure_meV_per_GPa": {"HSE06": 38.6, "DD-r²SCAN": 37.6, "r²SCAN": 35.7, "G₀W₀": 46.2}, "dipole_to_add_per_unit_charge_for_the_conduction_band_in_HSE06_eV": [5.9, 5.9, 11.2, 0.0, 0.0, 0.0]}, "states": [{"charge": 2, "net_spin_μB": 0, "structure_in_HSE06": {"point_group_within_0.1_Å": "m", "in_words": "One P has 3 Ga at 2.27 to 2.28 Å, 1 P at 2.29 Å and 1 Ga at 2.56 Å, and lies 0.46 Å from a site of N, which in the perfect crystal has 4 neighbours at a mean 1.95 Å. One P has 3 Ga at 2.27 Å, 1 P at 2.29 Å and 1 Ga at 2.57 Å, and lies 0.46 Å from a site of N, which in the perfect crystal has 4 neighbours at a mean 1.95 Å. The host's other largest moves are Ga by 0.73 Å, Ga by 0.37 Å, Ga by 0.36 Å and Ga by 0.33 Å.", "nearest_atoms_Å": ["P 1.15 0.00 0.00", "P -1.15 0.00 0.00", "Ga 1.55 -2.07 0.84", "Ga 1.57 0.09 -2.23", "Ga 0.00 1.59 1.15", "Ga -1.57 -2.06 0.84", "Ga -1.57 0.10 -2.24", "Ga -3.30 1.13 0.80", "Ga 3.30 1.14 0.81"]}, "Bader_charges_and_volumes_in_HSE06": "P -0.83 e and 19.8 Å³; P -0.83 e and 19.8 Å³; the perfect host's Ga +1.69 e and 9.1 Å³; the perfect host's N -1.69 e and 13.7 Å³", "elastic_dipole_eV": {"HSE06": [17.6, 43.1, 39.8, -1.0, 0.0, 0.0], "DD-r²SCAN": [18.3, 44.6, 41.3, -1.0, 0.0, 0.0], "r²SCAN": [18.0, 43.0, 39.5, -0.9, 0.0, 0.0]}, "relaxation_volume_Å3": {"HSE06": 27.0, "DD-r²SCAN": 26.7, "r²SCAN": 27.3}, "relaxation_volume_with_the_Fermi_level_at_the_conduction_band_Å3": {"HSE06": 39.4, "DD-r²SCAN": 38.7, "r²SCAN": 38.8}, "slopes_of_the_formation_energy": {"meV_per_%_of_biaxial_strain": {"(0 0 1)": {"HSE06": -415, "DD-r²SCAN": -429, "r²SCAN": -424}}, "meV_per_%_of_strain_under_uniaxial_stress": {"[1 0 0]": {"HSE06": 28, "DD-r²SCAN": 30, "r²SCAN": 22}, "[1 1 0], [0 1 0]": {"HSE06": -225, "DD-r²SCAN": -232, "r²SCAN": -226}}}}, {"charge": 0, "net_spin_μB": 0, "structure_in_HSE06": {"point_group_within_0.1_Å": "m", "in_words": "One P has 4 Ga at 2.19 to 2.22 Å, and lies on a site of N, which in the perfect crystal has 4 neighbours at a mean 1.95 Å. A second has the same distances. The host's other largest moves are Ga by 0.34 Å.", "nearest_atoms_Å": ["P 1.64 0.00 0.00", "P -1.64 0.00 0.00", "Ga -3.43 1.03 0.74", "Ga 3.43 1.03 0.75", "Ga 0.00 1.19 0.86", "Ga -1.59 -2.08 0.75", "Ga 1.57 -2.08 0.75", "Ga 1.58 0.01 -2.21", "Ga -1.59 0.01 -2.22"]}, "Bader_charges_and_volumes_in_HSE06": "P -1.12 e and 20.6 Å³; P -1.12 e and 20.6 Å³", "elastic_dipole_eV": {"HSE06": [34.0, 35.2, 37.8, 0.0, 0.0, 0.0], "DD-r²SCAN": [35.3, 36.4, 39.2, 0.0, 0.0, 0.0], "r²SCAN": [33.6, 34.6, 37.2, 0.0, 0.0, 0.0]}, "relaxation_volume_Å3": {"HSE06": 28.7, "DD-r²SCAN": 28.4, "r²SCAN": 28.7}, "slopes_of_the_formation_energy": {"meV_per_%_of_biaxial_strain": {"(0 0 1)": {"HSE06": -510, "DD-r²SCAN": -527, "r²SCAN": -507}}, "meV_per_%_of_strain_under_uniaxial_stress": {"[1 0 0]": {"HSE06": -165, "DD-r²SCAN": -170, "r²SCAN": -165}, "[1 1 0], [0 1 0]": {"HSE06": -177, "DD-r²SCAN": -181, "r²SCAN": -174}}}}], "levels": [{"transition": "(+2/0)", "above_the_valence_band_eV": {"HSE06": 0.84, "DD-r²SCAN": 1.0, "r²SCAN": 0.29}, "growth_of_its_distance_from_the_valence_band_meV_per_GPa": {"HSE06": 5, "DD-r²SCAN": 5, "r²SCAN": 4}, "growth_of_its_distance_from_the_conduction_band_meV_per_GPa": {"HSE06": 33, "DD-r²SCAN": 32, "r²SCAN": 32}}], "agreement_of_the_methods": "Each of the defect's volumes and slopes has 3 methods. Of the 11 that aren't close to zero, they agree on every sign, and their range is a median 3% of the largest size. They agree on the order of the charges' volumes.", "series_in_HSE06": {"hydrostatic_pressure": {"volume_change_%": [-1.5, 0.0, 1.5], "pressure_GPa": [3.09, 0.0, -2.88], "band_gap_eV": [3.341, 3.225, 3.11], "charge_+2": {"change_in_formation_energy_meV": [506, 0, -496], "the_same_at_the_conduction_band_meV": [738, 0, -725], "mean_distance_from_P_to_its_3_nearest_Ga_Å": [2.262, 2.27, 2.279]}, "charge_0": {"change_in_formation_energy_meV": [542, 0, -527], "mean_distance_from_P_to_its_4_nearest_Ga_Å": [2.197, 2.206, 2.216]}, "(+2/0)_above_the_valence_band_eV": [0.854, 0.836, 0.82]}, "biaxial_strain_on_(0 0 1)": {"strain_%": [-2.0, -1.0, 0.0, 1.0, 2.0], "stress_GPa": [-9.77, -4.71, 0.0, 4.37, 8.4], "volume_change_per_unit_strain": 1.52, "band_gap_eV": [3.321, 3.282, 3.225, 3.094, 2.944], "rise_of_the_valence_top_beyond_its_mean_slope_meV": [15, 4, 0, 62, 137], "charge_+2": {"change_in_formation_energy_meV": [834, 416, 0, -297, -580], "the_same_at_the_conduction_band_meV": [1026, 530, 0, -559, -1142], "mean_distance_from_P_to_its_3_nearest_Ga_Å": [2.26, 2.265, 2.27, 2.276, 2.281]}, "charge_0": {"change_in_formation_energy_meV": [1042, 516, 0, -504, -995], "mean_distance_from_P_to_its_4_nearest_Ga_Å": [2.188, 2.197, 2.206, 2.216, 2.225]}, "(+2/0)_above_the_valence_band_eV": [0.94, 0.885, 0.836, 0.732, 0.628]}, "uniaxial_stress_along_[1 0 0]_unless_another_is_named": {"strain_%": [-1.0, 0.0, 1.0], "stress_GPa": [-3.15, 0.0, 3.02], "volume_change_per_unit_strain": 0.52, "band_gap_eV": [3.206, 3.225, 3.166], "rise_of_the_valence_top_beyond_its_mean_slope_meV": [39, 0, 36], "charge_+2": {"direction": ["[1 0 0]", null, "[1 1 0]"], "change_in_formation_energy_meV": [46, 0, -154], "the_same_at_the_conduction_band_meV": [8, 0, -272], "mean_distance_from_P_to_its_3_nearest_Ga_Å": [2.271, 2.27, 2.273]}, "charge_0": {"direction": ["[1 0 0]", null, "[1 1 0]"], "change_in_formation_energy_meV": [165, 0, -179], "mean_distance_from_P_to_its_4_nearest_Ga_Å": [2.204, 2.206, 2.21]}, "(+2/0)_above_the_valence_band_eV": [0.895, 0.836, 0.823]}}, "run_times": ["HSE06 relaxation and search for lower states of the perfect supercell, in the DFT code (156 atoms): 30 s on one H200.", "HSE06 relaxation and search for lower states, in the DFT code, 2 runs (156 atoms): 835 to 1,250 s each on 16 vCPUs (AMD EPYC, Intel Xeon).", "HSE06 relaxations and searches for lower states under strain of the perfect supercell, in the DFT code, 3 runs (156 atoms): 46 to 88 s each on one H200.", "HSE06 relaxations and searches for lower states under strain of the perfect supercell, in the DFT code (156 atoms): 52 s on one H100.", "HSE06 relaxations and searches for lower states under strain, in the DFT code, 2 runs (156 atoms): 6,078 to 8,356 s each on 16 vCPUs (AMD EPYC).", "DD-r²SCAN relaxation and search for lower states of the perfect supercell, in the DFT code (156 atoms): 40 s on one H200.", "DD-r²SCAN relaxation and search for lower states, in the DFT code, 2 runs (156 atoms): 1,163 to 2,024 s each on 16 vCPUs (AMD EPYC, Intel Xeon).", "r²SCAN relaxation and search for lower states of the perfect supercell, in the DFT code (156 atoms): 181 s on 8 vCPUs (AMD EPYC).", "r²SCAN relaxation and search for lower states, in the DFT code, 2 runs (156 atoms): 133 to 149 s each on 8 vCPUs (Intel Xeon)."]}